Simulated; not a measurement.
{"reaction": "RhCp + SiHCl3 → RhH(SiCl3)Cp", "what": "Oxidative addition in the gas: the metal inserts into the Si–H bond of SiHCl3.", "abbreviations": {"Cp": "cyclopentadienyl, C5H5"}, "about": "One reaction of two uncharged molecules in the gas. The first is a precursor for atomic layer or chemical vapour deposition, a fragment of one or the product of its earlier exchanges, and the other a co-reactant, etchant, by-product or radical that it may meet. Such reactions run where doses overlap, and are only analogues of those on a surface. The reaction was listed by rule, so the same pair may react faster in another way, and its molecules may never have been made. Each is taken as a monomer, though some, such as BH3 and many of Al's, dimerise. Formulas show which atoms are joined, and no multiple bonds.", "method": {"program": "PySCF 2.15.1, in Gaussian basis sets with density fitting. Elements beyond Kr have scalar-relativistic core potentials, and lighter ones no relativity.", "search": "The learned potential OrbMol-v2 searched each molecule's shapes, conformers and spins. It sought the path from random guesses with the bonds half made, and by drawing the free molecules together, and followed each saddle down on both sides. Isomers of one complex are taken to interconvert freely.", "structures": "The lowest few forms of each molecule and the lowest path's saddles were relaxed in ωB97X-D3(BJ), in def2-TZVP with def2-SVP on C and H. So were that path's intermediates, and the reactants' complex and the deepest one where the potential binds them by over 34 kJ/mol, in one whole spin. That functional also gave the harmonic vibrations (by finite differences), the dipoles, the Mayer bond orders and the Hirshfeld charges, whose free atoms are spherical, spin-restricted Hartree–Fock ones.", "energies": "Single points on those structures in def2-TZVPD, with no counterpoise correction. ωB97M-V is the main method, and each molecule has the spin that is lowest in it. Open shells are unrestricted, and so is a singlet saddle, pair's complex or molecule with a partly filled d shell, where ωB97X-D3(BJ) finds that lower. Those states were tested for stability only in that functional, from which the others start. The d⁰ molecules of Cr, Ru and Os were tested too, unless a doubt says otherwise, but are taken as open shells only where all four functionals prefer that by 8 kJ/mol or more, since exact exchange favours it. Other singlet molecules are restricted and untested. r²SCAN has no exact exchange, and usually puts barriers too low. Spin–orbit coupling is left out, but for the levels of free O, OH and halogen atoms, which are from separate first-order PBE0 runs in our DFT code.", "CCSD(T)": "On restricted Hartree–Fock orbitals with a frozen core, in def2-TZVPP, plus MP2's change on going to def2-QZVPP. It isn't extrapolated to a complete basis. Transition metals' outer s and p shells, and the d shells of Ga to Br and In to I, are correlated in these valence bases with no counterpoise correction, which overbinds their saddles and complexes (by up to 26 kJ/mol, or 39%, in a few tests in MP2).", "thermal_terms": "Ideal gases at 1 bar, of rigid rotors with unscaled harmonic vibrations, each in one conformer. The entropy of modes under about 100 cm⁻¹ is damped by Grimme's formula. All the methods share these terms.", "rates": "Transition-state theory from the free reactants over each saddle, with Eckart's tunnelling. That is in series with their meeting, as hard spheres 5 Å across, and with the products' parting, by detailed balance with such a meeting (or for a single product, with its falling apart at kT/h). They're forward rates, in the limit of high pressure, with any complex in a steady state. An error of 10 kJ/mol changes one eightfold at 300 °C. The shared entropies' error can be tenfold too, and isn't in the spread."}, "known_errors": ["Against measurements on small molecules, ωB97M-V missed three of our five marks. Its reaction enthalpies are off by 7 kJ/mol on average (8%) in 27 cases with no transition metal, which passed, and by 20 (24%) in 14 with one, which missed. Its 16 rates of abstraction are off threefold on average, which passed. Its 12 other rates are off twentyfold, and their changes between like cases by 106%, which missed. The worst are its only two of transition metals: Ti(NMe2)4 with NH3 is ten million times too slow, for no known reason, and Fe(CO)4 with H2, which changes spin, 20,000 times too fast. Its 20 activation energies are off by 7 kJ/mol (42%), which missed. In that order CCSD(T), which lacks that Ti case, is off by 6%, 16%, elevenfold, eightfold and 21%. Four more cases have no calculated rate. Nearly all the rates are of silanes and germanes, and none is of Mo, W, Ru, Rh or Ir, nor of an exchange between centres, a silylation, an addition to an oxo or a transfer of O.", "In 47 random cases with a rate, most of them small, a separate search from other random starts gave one over ten times higher in 1 (2%), by 300,000 times, and over ten times lower in 2.", "DFT refines only the potential's lowest saddle for a stage, unless that fails. "], "molecules": {"RhCp": {"spin": "triplet", "other_spins_over_it_kJ_mol": {"singlet, as one determinant that mixes spins (⟨S²⟩ is 1.01 in ωB97M-V), so the pure spin's gap can be twice this": {"ωB97M-V": 27.8, "PW6B95-D3(BJ)": 25.3, "PBE0-D3(BJ)": 26.3, "r²SCAN-D4": 24.7}}, "charges_e": ["Rh +0.23"], "dipole_D": 1.63, "symmetry_number": 5}, "SiHCl3": {"spin": "singlet", "reacting_bonds": ["Si–H 1.47 Å, order 0.94"], "charges_e": ["Si +0.35"], "dipole_D": 0.83, "symmetry_number": 3}, "RhH(SiCl3)Cp": {"spin": "singlet", "reacting_bonds": ["Rh–Si 2.18 Å, order 0.99", "Rh–H 1.56 Å, order 0.76"], "charges_e": ["Rh +0.19"], "dipole_D": 3.34, "symmetry_number": 1}}, "the_parted_bond_in_the_product": "Si–H 2.25 Å, order 0.16", "reaction_enthalpy_at_298_K_kJ_mol": {"ωB97M-V": -203.4, "PW6B95-D3(BJ)": -209.5, "PBE0-D3(BJ)": -219.1, "r²SCAN-D4": -252.9, "CCSD(T)": -236.8, "range": "49.5 kJ/mol, 22% of their mean size", "signs": "agree"}, "of_which_zero_point_kJ_mol": 5.0, "reaction_entropy_at_298_K_J_mol_K": -169.9, "ωB97M-V_reaction_free_energy_at_1_bar_kJ_mol": {"100 °C": -139.1, "200 °C": -121.0, "300 °C": -103.0, "400 °C": -85.0}, "paths": [{"whole_spin": "singlet", "tries": 80, "path": "The lowest found. A lower one may exist.", "stages": [{"no_barrier": "On the potential the free reactants can fall together into the product with no barrier. ωB97X-D3(BJ) single points at 25 places on that approach, from +49 to -229 kJ/mol over those molecules in their lowest spins, show none over 4 kJ/mol, though one between two of them wouldn't show, and that functional and basis tend to bind more than ωB97M-V does."}]}, {"whole_spin": "triplet", "tries": 288, "path": "None was found, which doesn't show that the reaction is slow.", "lowest_complexes_found": [{"what": "the reactants' complex", "enthalpy_over_the_free_reactants_at_298_K_kJ_mol": {"ωB97M-V": -57.6, "PW6B95-D3(BJ)": -70.1, "PBE0-D3(BJ)": -71.3, "r²SCAN-D4": -92.2, "range": "34.6 kJ/mol, 48% of their mean size", "signs": "agree"}, "entropy_at_298_K_J_mol_K": -144.5, "parting": ["Si–H 1.47 Å, order 0.94"], "forming": ["Rh–Si 2.45 Å, order 0.52", "Rh–H 3.03 Å, order 0.00"], "other_bonds_between_the_two": ["Rh–Cl 2.57 Å, order 0.33", "Rh–Cl 2.58 Å, order 0.33"], "charge_on_the_first_reactants_atoms_e": 0.08, "spin_on_them": 1.85}]}], "rates": {"whole_spin": "singlet", "no_saddle": "The methods enter only by the reaction's free energy, so their agreement says nothing of the rate's error.", "°C": [100, 200, 300, 400], "log10_rate_constant_cm3_per_molecule_and_s": {"hard spheres": [-9.6, -9.5, -9.5, -9.5]}, "ωB97M-V_log10_chance_per_collision": [0.0, 0.0, 0.0, 0.0], "ωB97M-V_limited_at_300_°C_by": "the reactants' meeting, so this is only a ceiling, and the need to line up can make the real rate far lower"}, "doubts": ["A single product has to lose its energy in collisions, so at a reactor's low pressure the rate can be far lower, or the product may fall apart in another way.", "Some of these results are doubtful; see the notes after them."], "notes_on_the_results": {"doubts": ["The rate is the singlet path's, which the reactants in their lowest spins can reach only by a change of spin. That crossing wasn't calculated, and can make it far slower.", "In the product an atom bridges the metal and a Si (Si–Cl 2.15 Å, order 0.84), which its formula doesn't show."]}, "run_times": ["search over shapes, conformers and spins, with the learned potential OrbMol-v2, 3 runs (5 to 16 atoms): 15 to 95 s each on 4 vCPUs (AMD EPYC, Intel Xeon).", "ωB97X-D3(BJ) relaxations and vibrations, and single points in four functionals, in PySCF, 3 runs (5 to 16 atoms): 83 to 6,438 s each on 8 vCPUs (AMD EPYC, Intel Xeon).", "search for a reaction's path, with the learned potential OrbMol-v2, 3 runs (16 atoms): 372 to 609 s each on 16 vCPUs (AMD EPYC).", "ωB97X-D3(BJ) single points along a path, in PySCF (16 atoms): 1,760 s on 8 vCPUs (Intel Xeon).", "ωB97X-D3(BJ) relaxation of a complex, its vibrations, and single points in four functionals, in PySCF (16 atoms): 3,496 s on 8 vCPUs (Intel Xeon).", "CCSD(T) in a triple-zeta basis, and MP2 in that and a quadruple-zeta one, in PySCF (11 atoms): 3,381 s on 16 vCPUs (AMD EPYC).", "CCSD(T) in a triple-zeta basis, and MP2 in that and a quadruple-zeta one, in PySCF (5 atoms): 143 s on 4 vCPUs (AMD EPYC).", "CCSD(T) in a triple-zeta basis, and MP2 in that and a quadruple-zeta one, in PySCF (16 atoms): 8,783 s on 32 vCPUs (AMD EPYC)."]}